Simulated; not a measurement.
{"reaction": "SnH(CH3)3 + AlH3 → SnH2(CH3)2 + AlH2(CH3)", "what": "Exchange of ligands in the gas: CH3 on Sn changes places with H on the Al of AlH3.", "about": "One reaction of two uncharged molecules in the gas. The first is a precursor for atomic layer or chemical vapour deposition, a fragment of one or the product of its earlier exchanges, and the other a co-reactant, etchant, by-product or radical that it may meet. Such reactions run where doses overlap, and are only analogues of those on a surface. The reaction was listed by rule, so the same pair may react faster in another way, and its molecules may never have been made. Each is taken as a monomer, though some, such as BH3 and many of Al's, dimerise. Formulas show which atoms are joined, and no multiple bonds.", "method": {"program": "PySCF 2.15.1, in Gaussian basis sets with density fitting. Elements beyond Kr have scalar-relativistic core potentials, and lighter ones no relativity.", "search": "The learned potential OrbMol-v2 searched each molecule's shapes, conformers and spins. It sought the path from random guesses with the bonds half made, and by drawing the free molecules together, and followed each saddle down on both sides. Isomers of one complex are taken to interconvert freely.", "structures": "The lowest few forms of each molecule and the lowest path's saddles were relaxed in ωB97X-D3(BJ), in def2-TZVP with def2-SVP on C and H. So were that path's intermediates, and the reactants' complex and the deepest one where the potential binds them by over 34 kJ/mol, in one whole spin. That functional also gave the harmonic vibrations (by finite differences), the dipoles, the Mayer bond orders and the Hirshfeld charges, whose free atoms are spherical, spin-restricted Hartree–Fock ones.", "energies": "Single points on those structures in def2-TZVPD, with no counterpoise correction. ωB97M-V is the main method, and each molecule has the spin that is lowest in it. Open shells are unrestricted, and so is a singlet saddle, pair's complex or molecule with a partly filled d shell, where ωB97X-D3(BJ) finds that lower. Those states were tested for stability only in that functional, from which the others start. The d⁰ molecules of Cr, Ru and Os were tested too, unless a doubt says otherwise, but are taken as open shells only where all four functionals prefer that by 8 kJ/mol or more, since exact exchange favours it. Other singlet molecules are restricted and untested. r²SCAN has no exact exchange, and usually puts barriers too low. Spin–orbit coupling is left out, but for the levels of free O, OH and halogen atoms, which are from separate first-order PBE0 runs in our DFT code.", "CCSD(T)": "On restricted Hartree–Fock orbitals with a frozen core, in def2-TZVPP, plus MP2's change on going to def2-QZVPP. It isn't extrapolated to a complete basis. Transition metals' outer s and p shells, and the d shells of Ga to Br and In to I, are correlated in these valence bases with no counterpoise correction, which overbinds their saddles and complexes (by up to 26 kJ/mol, or 39%, in a few tests in MP2).", "thermal_terms": "Ideal gases at 1 bar, of rigid rotors with unscaled harmonic vibrations, each in one conformer. The entropy of modes under about 100 cm⁻¹ is damped by Grimme's formula. All the methods share these terms.", "rates": "Transition-state theory from the free reactants over each saddle, with Eckart's tunnelling. That is in series with their meeting, as hard spheres 5 Å across, and with the products' parting, by detailed balance with such a meeting (or for a single product, with its falling apart at kT/h). They're forward rates, in the limit of high pressure, with any complex in a steady state. An error of 10 kJ/mol changes one eightfold at 300 °C. The shared entropies' error can be tenfold too, and isn't in the spread."}, "known_errors": ["Against measurements on small molecules, ωB97M-V missed three of our five marks. Its reaction enthalpies are off by 7 kJ/mol on average (8%) in 27 cases with no transition metal, which passed, and by 20 (24%) in 14 with one, which missed. Its 16 rates of abstraction are off threefold on average, which passed. Its 12 other rates are off twentyfold, and their changes between like cases by 106%, which missed. The worst are its only two of transition metals: Ti(NMe2)4 with NH3 is ten million times too slow, for no known reason, and Fe(CO)4 with H2, which changes spin, 20,000 times too fast. Its 20 activation energies are off by 7 kJ/mol (42%), which missed. In that order CCSD(T), which lacks that Ti case, is off by 6%, 16%, elevenfold, eightfold and 21%. Four more cases have no calculated rate. Nearly all the rates are of silanes and germanes, and none is of Mo, W, Ru, Rh or Ir, nor of an exchange between centres, a silylation, an addition to an oxo or a transfer of O.", "In 47 random cases with a rate, most of them small, a separate search from other random starts gave one over ten times higher in 1 (2%), by 300,000 times, and over ten times lower in 2.", "DFT refines only the potential's lowest saddle for a stage, unless that fails. "], "molecules": {"SnH(CH3)3": {"spin": "singlet", "reacting_bonds": ["Sn–C 2.13 Å, order 1.03"], "charges_e": ["Sn +0.47"], "dipole_D": 0.63, "symmetry_number": 3}, "AlH3": {"spin": "singlet", "reacting_bonds": ["Al–H 1.59 Å, order 0.95"], "charges_e": ["Al +0.49"], "dipole_D": 0.0, "symmetry_number": 6}, "SnH2(CH3)2": {"spin": "singlet", "reacting_bonds": ["Sn–H 1.71 Å, order 0.94"], "charges_e": ["Sn +0.43"], "dipole_D": 0.81, "symmetry_number": 2}, "AlH2(CH3)": {"spin": "singlet", "reacting_bonds": ["Al–C 1.95 Å, order 1.07"], "charges_e": ["Al +0.52"], "dipole_D": 0.82, "symmetry_number": 2}}, "reaction_enthalpy_at_298_K_kJ_mol": {"ωB97M-V": -21.2, "PW6B95-D3(BJ)": -21.5, "PBE0-D3(BJ)": -21.8, "r²SCAN-D4": -24.0, "CCSD(T)": -14.2, "range": "9.8 kJ/mol, 48% of their mean size", "signs": "agree"}, "of_which_zero_point_kJ_mol": 0.7, "reaction_entropy_at_298_K_J_mol_K": 23.5, "ωB97M-V_reaction_free_energy_at_1_bar_kJ_mol": {"100 °C": -30.0, "200 °C": -32.3, "300 °C": -34.6, "400 °C": -37.0}, "paths": [{"whole_spin": "singlet", "tries": 128, "path": "The lowest found. A lower one may exist.", "stages": [{"saddle_between": "the reactants' complex and the products' complex, by descents on the potential, whose saddle is like this one", "imaginary_mode_cm-1": "216i", "enthalpy_over_the_free_reactants_at_298_K_kJ_mol": {"ωB97M-V": 25.6, "PW6B95-D3(BJ)": 14.4, "PBE0-D3(BJ)": 11.3, "r²SCAN-D4": 6.6, "CCSD(T)": 26.3, "range": "19.7 kJ/mol, 117% of their mean size", "signs": "agree"}, "of_which_zero_point_kJ_mol": 11.4, "entropy_at_298_K_J_mol_K": -153.5, "parting": ["Sn–C 2.53 Å, order 0.43", "Al–H 1.66 Å, order 0.57"], "forming": ["Sn–H 2.02 Å, order 0.32", "Al–C 2.08 Å, order 0.69"], "other_bonds_between_the_two": ["Sn–Al 2.86 Å, order 0.26"], "charge_on_the_first_reactants_atoms_e": 0.17, "structure_Å": "Sn 0.00 0.00 0.00; C -2.00 -0.55 0.47; H -2.20 -0.42 1.54; H -2.18 -1.60 0.18; H -2.69 0.08 -0.10; C 0.65 1.85 -1.60; H 0.86 2.32 -2.58; H 1.61 1.90 -1.06; H -0.07 2.53 -1.12; C 1.57 -1.41 0.18; H 2.37 -1.15 -0.53; H 1.20 -2.42 -0.06; H 1.99 -1.41 1.20; H 0.35 1.34 1.03; Al 0.07 0.29 -2.84; H 1.39 -0.27 -3.53; H -0.44 -0.88 -1.77; H -1.21 0.79 -3.64"}], "lowest_complexes_found": [{"what": "the products' complex", "enthalpy_over_the_free_reactants_at_298_K_kJ_mol": {"ωB97M-V": -56.9, "PW6B95-D3(BJ)": -63.6, "PBE0-D3(BJ)": -65.4, "r²SCAN-D4": -66.9, "range": "10.0 kJ/mol, 16% of their mean size", "signs": "agree"}, "entropy_at_298_K_J_mol_K": -117.3, "parting": ["Sn–C 4.33 Å, order 0.00", "Al–H 1.87 Å, order 0.29"], "forming": ["Sn–H 1.77 Å, order 0.65", "Al–C 1.96 Å, order 1.06"], "other_bonds_between_the_two": ["Sn–Al 3.08 Å, order 0.20"], "charge_on_the_first_reactants_atoms_e": 0.07}, {"what": "the reactants' complex", "enthalpy_over_the_free_reactants_at_298_K_kJ_mol": {"ωB97M-V": -44.4, "PW6B95-D3(BJ)": -51.7, "PBE0-D3(BJ)": -53.5, "r²SCAN-D4": -53.5, "range": "9.1 kJ/mol, 18% of their mean size", "signs": "agree"}, "entropy_at_298_K_J_mol_K": -116.4, "parting": ["Sn–C 2.12 Å, order 1.08", "Al–H 1.60 Å, order 0.89"], "forming": ["Sn–H 2.94 Å, order 0.05", "Al–C 3.63 Å, order 0.00"], "other_bonds_between_the_two": ["Sn–Al 3.09 Å, order 0.21", "H–Al 1.83 Å, order 0.32"], "charge_on_the_first_reactants_atoms_e": 0.22}]}], "rates": {"°C": [100, 200, 300, 400], "log10_rate_constant_cm3_per_molecule_and_s": {"ωB97M-V": [-18.0, -17.1, -16.5, -16.0], "PW6B95-D3(BJ)": [-16.5, -15.9, -15.5, -15.2], "PBE0-D3(BJ)": [-16.0, -15.5, -15.2, -14.9], "r²SCAN-D4": [-15.4, -15.0, -14.8, -14.5], "CCSD(T)": [-18.1, -17.2, -16.5, -16.1], "range": [2.7, 2.2, 1.7, 1.6]}, "ωB97M-V_log10_chance_per_collision": [-8.7, -7.8, -7.2, -6.8], "ωB97M-V_limited_at_300_°C_by": "a saddle", "ωB97M-V_tunnelling_factor_at_the_highest_saddle": [1.0, 1.0, 1.0, 1.0]}, "run_times": ["search over shapes, conformers and spins, with the learned potential OrbMol-v2, 4 runs (4 to 14 atoms): 13 to 28 s each on 4 vCPUs (AMD EPYC, Intel Xeon).", "ωB97X-D3(BJ) relaxations and vibrations, and single points in four functionals, in PySCF, 4 runs (4 to 14 atoms): 15 to 308 s each on 4 vCPUs (AMD EPYC).", "search for a reaction's path, with the learned potential OrbMol-v2, 2 runs (18 atoms): 358 to 458 s each on 16 vCPUs (AMD EPYC).", "ωB97X-D3(BJ) saddle search and vibrations, and single points in four functionals, in PySCF (18 atoms): 1,295 s on 8 vCPUs (AMD EPYC).", "ωB97X-D3(BJ) relaxation of a complex, its vibrations, and single points in four functionals, in PySCF, 2 runs (18 atoms): 620 to 1,628 s each on 8 vCPUs (AMD EPYC).", "CCSD(T) in a triple-zeta basis, and MP2 in that and a quadruple-zeta one, in PySCF, 2 runs (14 to 18 atoms): 773 to 1,946 s each on 16 vCPUs (AMD EPYC).", "CCSD(T) in a triple-zeta basis, and MP2 in that and a quadruple-zeta one, in PySCF, 2 runs (4 to 7 atoms): 7 to 32 s each on 4 vCPUs (AMD EPYC).", "CCSD(T) in a triple-zeta basis, and MP2 in that and a quadruple-zeta one, in PySCF (11 atoms): 235 s on 8 vCPUs (AMD EPYC)."]}